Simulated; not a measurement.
{"series": "Thermal ALD on NiAl(110) with Al(C2H5)3", "what_changes": "the metal's precursor", "about": "These values are gathered from the members' own records, and the series may have further members that aren't given here. A pair of members is compared in the methods that have both. The methods disagree on it if two put it in opposite orders, each by more than any stated margin, and it's otherwise too close to tell if one is within that margin. Signs are counted likewise. A percentage is null where the mean size is within the margin. Agreement between methods doesn't show that they're right.", "quantities": [{"quantity": "the lowest temperature at which the precursor by itself goes on depositing its metal, or a carbide, nitride, oxide or phosphide of it, in K", "methods_and_checks": ["Our own mean-field simulations of thermal ALD on one face of the film, every 25 °C from 50 to 650 °C, with rate constants from plane-wave DFT: rev-vdW-DF2's structures and vibrations, and each functional's single points. Doses are 10 Pa of the precursor for 2 s and 100 Pa of each co-reactant for 10 s. optB88-vdW is close kin to rev-vdW-DF2, and RPBE has no dispersion, which can give a molecule a false barrier to landing. The model has only the film's own surface and buries free carbon only where a quantity says so, so it can miss the decomposition that ends a real window. It assumes that by-products never return, so that an uphill cycle can run, that a dose of Si or B limits itself, and that just one layer of a compound film can react in a cycle, and mixes freely. It also assumes that H and a co-reactant's own species don't crowd the precursor's, though in DFT's layers they do. Many windows rest on that, so a note gives rev-vdW-DF2's value with shared crowding where it differs. Each cycle has its own list of steps, whose choice can change a carbon-bearing precursor's growth hundreds of times, and decide whether there is any. A full layer can jam, since a step's products need their whole size in it, which can give a false lack of growth. Growth can be very sensitive to those sizes: making one residue 7% smaller cut one cycle's a hundredfold, and giving fragments that differ only in H their own sizes, in place of one, moved some onsets by over 200 K, in several functionals alike. Growth counts as the film's where it's near its composition, the precursor doesn't go on depositing with its residues, and no one foreign solid stays favoured, with over one atom a nm² of its foreign elements on the face, through all the doses (in unlimited growth, the precursor's) of the last cycle, or of most of the last ones where they swing. One usually is after some dose, so a real film may be impure. Growth doesn't count as self-limited where a longer dose of the precursor, or of a co-reactant with Al or Zn, was found to raise the deposit steeply, to several layers. All four functionals put every checked deposition from a halide, a carbonyl or RuO4 too far uphill, by about half of its enthalpy's mean size, so a lack of growth, or etching, may be false even where they agree. This model missed our pass mark against published processes (70% of each outcome right, and temperatures within 50 K, better than guessing their median and 75% in order). So did an earlier version, whose cases guided its changes. It ran at its own doses, on flat faces, and is fitted to no case, but wasn't built blind to any. Growth counted, self-limited or not, at any temperature that the paper tried, unless one foreign solid stayed favoured. The figures are rev-vdW-DF2's. Its new cases are too few for a pass. Of 6 processes that grew the metal, it grew it in 3, but all of those are just old cases with one more dose. In 6 that grew an oxide or a nitride, it grew no metal, but nothing else either. For 7 precursors, its temperatures of decomposition were a mean 219 K from the published ones (42% of the absolute temperature; +162 K with its sign), or 120 K (23%; +40 K) if their carbon can become graphite, against 85 K for guessing their median. Many of the published ones are only upper bounds, and one is disputed. On the old cases, which are no test of the changes, it grew the metal in 19 of the 24 that did (RPBE in 4, and rev-vdW-DF2 in 2 if every adsorbate crowds every other), and wrongly in 3 of the 11 that didn't. It was off by 78 K (16%; +58 K) in 18 lowest reported temperatures of growth, against 47 K for guessing, and by 267 K (50%; +255 K) in 8 of decomposition, or 126 K (24%; +37 K) with graphite, against 86 K. Temperatures outside 50 to 650 °C count as those ends, and without graphite 9 of the 15 precursors didn't decompose below 650 °C. Most of the processes that grew the metal burn the ligands of Ru, Rh or Ir, and none confirms the model's growth from a chloride, or of a silicide or an aluminide. The model also missed our pass mark on published processes for Co, Cu, Ni, Pt, W and four nitrides, with no silicide or aluminide among them. They were listed beforehand, but the model was then changed after runs on closely related cycles, and a few weren't calculated. In rev-vdW-DF2 it grew the metal in 13 of 15 that did (7 if every adsorbate crowds every other, and 4 in RPBE), though two of those were only a Cu precursor's own decomposition. The count stayed at 13 until more of nitrogen's steps were added, which made it 14, but that came after these results had been seen, so the gain is no test. It grew the metal in just 2 of 12 more that had been set aside as poorer tests. It grew a conducting nitride in 2 of 10 that did, and only from 450 °C. Of 28 that gave an oxide, another nitride or nothing, it wrongly grew the conductor in 11 (4 with that crowding), and nothing in 14. With O₂ or O₃ as the only co-reactant, all 12 processes of Co, Cu, Ni and W really gave oxides, but it gave the metal in 7. It was off by a mean 122 K (23% of the absolute temperature; +89 K with its sign) in 11 lowest reported temperatures of growth, most of all on the nitrides, against 79 K for guessing their median. In 11 temperatures of decomposition, many only bounds and none on Cu or Ni, it was off by 264 K (51%; +264 K), or 135 K (26%; +84 K) with graphite, against 66 K. Those figures count as 650 °C the 2 that didn't grow below that, and the 7 that didn't decompose (1 with graphite)."], "members": [{"member": "Ni(CH2CHCH2)2", "note": "No temperature can be given in r²SCAN+rVV10 and RPBE. With shared crowding, 498 K. Any metal from the precursor by itself grows at this compound face's rates, though it would soon cover the face, so such growth may be false. The precursor's carbon has no sink in the model's main runs, so any that stays shuts the face, and limits the growth by assumption. A lack of deposition by the precursor alone, or a window's upper end, is therefore no sign that it's stable. In the other limit, if its carbon can also become graphite with no barrier, which may be too easy, the precursor alone first goes on depositing at 150 °C in rev-vdW-DF2. Only bare C atoms and chains become graphite, so any other fragments can jam the face, and delay that by over 100 K.", "rev-vdW-DF2": 548.0}, {"member": "Ni(CH2CHCH2)Cp", "note": "No temperature can be given in rev-vdW-DF2, r²SCAN+rVV10, optB88-vdW and RPBE. The precursor's carbon has no sink in the model's main runs, so any that stays shuts the face, and limits the growth by assumption. A lack of deposition by the precursor alone, or a window's upper end, is therefore no sign that it's stable. In the other limit, if its carbon can also become graphite with no barrier, which may be too easy, the precursor alone first goes on depositing at 400 °C in rev-vdW-DF2. Only bare C atoms and chains become graphite, so any other fragments can jam the face, and delay that by over 100 K."}, {"member": "Ni(CO)4", "note": "Perhaps lower in rev-vdW-DF2, optB88-vdW and RPBE. With shared crowding, 348 K. Any metal from the precursor by itself grows at this compound face's rates, though it would soon cover the face, so such growth may be false. The precursor's carbon has no sink in the model's main runs, so any that stays shuts the face, and limits the growth by assumption. A lack of deposition by the precursor alone, or a window's upper end, is therefore no sign that it's stable. In the other limit, if its carbon can also become graphite with no barrier, which may be too easy, the precursor alone first goes on depositing at 50 °C in rev-vdW-DF2. Only bare C atoms and chains become graphite, so any other fragments can jam the face, and delay that by over 100 K.", "rev-vdW-DF2": 323.0, "r²SCAN+rVV10": 348.0, "RPBE": 323.0}, {"member": "Ni(EtCp)2", "note": "No temperature can be given in RPBE. Any metal from the precursor by itself grows at this compound face's rates, though it would soon cover the face, so such growth may be false. The precursor's carbon has no sink in the model's main runs, so any that stays shuts the face, and limits the growth by assumption. A lack of deposition by the precursor alone, or a window's upper end, is therefore no sign that it's stable. In the other limit, if its carbon can also become graphite with no barrier, which may be too easy, the precursor alone first goes on depositing at 225 °C in rev-vdW-DF2. Only bare C atoms and chains become graphite, so any other fragments can jam the face, and delay that by over 100 K.", "rev-vdW-DF2": 498.0, "r²SCAN+rVV10": 773.0}, {"member": "Ni(Me-amd)2", "note": "Any metal from the precursor by itself grows at this compound face's rates, though it would soon cover the face, so such growth may be false. As the precursor lands, a ligand already lets go of much of its hold on the metal, so its binding includes that, and its first barriers aren't those of the whole molecule. Whether a search finds such a form is partly chance, and can make similar precursors' binding differ by over 2 eV. The precursor's carbon has no sink in the model's main runs, so any that stays shuts the face, and limits the growth by assumption. A lack of deposition by the precursor alone, or a window's upper end, is therefore no sign that it's stable. In the other limit, if its carbon can also become graphite with no barrier, which may be too easy, the precursor alone first goes on depositing at 75 °C in rev-vdW-DF2. Only bare C atoms and chains become graphite, so any other fragments can jam the face, and delay that by over 100 K.", "rev-vdW-DF2": 348.0, "r²SCAN+rVV10": 598.0, "RPBE": 473.0}, {"member": "Ni(PF3)4", "note": "None up to 923 K in rev-vdW-DF2, r²SCAN+rVV10, optB88-vdW and RPBE."}, {"member": "Ni(acac)2", "note": "No temperature can be given in rev-vdW-DF2, r²SCAN+rVV10, optB88-vdW and RPBE. The precursor's carbon has no sink in the model's main runs, so any that stays shuts the face, and limits the growth by assumption. A lack of deposition by the precursor alone, or a window's upper end, is therefore no sign that it's stable. In the other limit, if its carbon can also become graphite with no barrier, which may be too easy, the precursor alone still stops up to 650 °C in rev-vdW-DF2. Other residues, or fragments that don't reach bare C, can still shut the face, so that is no sign of stability either."}, {"member": "Ni(dmap)2", "note": "No temperature can be given in RPBE. Any metal from the precursor by itself grows at this compound face's rates, though it would soon cover the face, so such growth may be false. The precursor's carbon has no sink in the model's main runs, so any that stays shuts the face, and limits the growth by assumption. A lack of deposition by the precursor alone, or a window's upper end, is therefore no sign that it's stable. In the other limit, if its carbon can also become graphite with no barrier, which may be too easy, the precursor alone first goes on depositing at 75 °C in rev-vdW-DF2. Only bare C atoms and chains become graphite, so any other fragments can jam the face, and delay that by over 100 K.", "rev-vdW-DF2": 348.0}, {"member": "Ni(iPr-amd)2", "note": "No temperature can be given in rev-vdW-DF2, r²SCAN+rVV10, optB88-vdW and RPBE. With shared crowding, 723 K. As the precursor lands, a ligand already lets go of much of its hold on the metal, so its binding includes that, and its first barriers aren't those of the whole molecule. Whether a search finds such a form is partly chance, and can make similar precursors' binding differ by over 2 eV. The precursor's carbon has no sink in the model's main runs, so any that stays shuts the face, and limits the growth by assumption. A lack of deposition by the precursor alone, or a window's upper end, is therefore no sign that it's stable. In the other limit, if its carbon can also become graphite with no barrier, which may be too easy, the precursor alone first goes on depositing at 450 °C in rev-vdW-DF2. Only bare C atoms and chains become graphite, so any other fragments can jam the face, and delay that by over 100 K."}, {"member": "Ni(iPr-dad)2", "note": "No temperature can be given in rev-vdW-DF2, r²SCAN+rVV10, optB88-vdW and RPBE. The precursor's carbon has no sink in the model's main runs, so any that stays shuts the face, and limits the growth by assumption. A lack of deposition by the precursor alone, or a window's upper end, is therefore no sign that it's stable. In the other limit, if its carbon can also become graphite with no barrier, which may be too easy, the precursor alone first goes on depositing at 500 °C in rev-vdW-DF2. Only bare C atoms and chains become graphite, so any other fragments can jam the face, and delay that by over 100 K."}, {"member": "Ni(tmeda)Cl2", "note": "No temperature can be given in rev-vdW-DF2, r²SCAN+rVV10, optB88-vdW and RPBE. With shared crowding, 798 K. The precursor's carbon has no sink in the model's main runs, so any that stays shuts the face, and limits the growth by assumption. A lack of deposition by the precursor alone, or a window's upper end, is therefore no sign that it's stable. In the other limit, if its carbon can also become graphite with no barrier, which may be too easy, the precursor alone first goes on depositing at 425 °C in rev-vdW-DF2. Only bare C atoms and chains become graphite, so any other fragments can jam the face, and delay that by over 100 K. Each functional takes free Ni(tmeda)Cl2 at its own lowest spin, with 0 unpaired electrons in rev-vdW-DF2, but 2 in r²SCAN+rVV10 and 2 in RPBE. On the face they all began from rev-vdW-DF2's spin, so one that favours another may bind it too weakly, by up to several tenths of an eV."}, {"member": "NiCl2", "note": "For this halide the functionals may err downhill. rev-vdW-DF2's enthalpy of NiCl2(g) → Ni(s) + Cl2(g) at 25 °C is 0.29 eV, 63% under CCSD(T)'s 0.78 (which uses the metal's measured sublimation), and optB88-vdW's is near it. So their growth, above all by the precursor alone, may be false or begin too cold. Any metal from the precursor by itself grows at this compound face's rates, though it would soon cover the face, so such growth may be false. In rev-vdW-DF2 NiCl2's dose is over 10,000 times its vapour pressure at 50 to 275 °C, so it would probably just condense there. The model doesn't let it, so any growth there may be false.", "rev-vdW-DF2": 623.0, "r²SCAN+rVV10": 923.0, "RPBE": 923.0}, {"member": "NiCp(NO)", "note": "No temperature can be given in rev-vdW-DF2, r²SCAN+rVV10, optB88-vdW and RPBE. The precursor's carbon has no sink in the model's main runs, so any that stays shuts the face, and limits the growth by assumption. A lack of deposition by the precursor alone, or a window's upper end, is therefore no sign that it's stable. In the other limit, if its carbon can also become graphite with no barrier, which may be too easy, the precursor alone still stops up to 650 °C in rev-vdW-DF2. Other residues, or fragments that don't reach bare C, can still shut the face, so that is no sign of stability either."}]}, {"quantity": "the lowest temperature at which one dose of the precursor by itself leaves a C atom a nm² in broken ligands, in K", "methods_and_checks": ["Our own mean-field simulations of thermal ALD on one face of the film, every 25 °C from 50 to 650 °C, with rate constants from plane-wave DFT: rev-vdW-DF2's structures and vibrations, and each functional's single points. Doses are 10 Pa of the precursor for 2 s and 100 Pa of each co-reactant for 10 s. optB88-vdW is close kin to rev-vdW-DF2, and RPBE has no dispersion, which can give a molecule a false barrier to landing. The model has only the film's own surface and buries free carbon only where a quantity says so, so it can miss the decomposition that ends a real window. It assumes that by-products never return, so that an uphill cycle can run, that a dose of Si or B limits itself, and that just one layer of a compound film can react in a cycle, and mixes freely. It also assumes that H and a co-reactant's own species don't crowd the precursor's, though in DFT's layers they do. Many windows rest on that, so a note gives rev-vdW-DF2's value with shared crowding where it differs. Each cycle has its own list of steps, whose choice can change a carbon-bearing precursor's growth hundreds of times, and decide whether there is any. A full layer can jam, since a step's products need their whole size in it, which can give a false lack of growth. Growth can be very sensitive to those sizes: making one residue 7% smaller cut one cycle's a hundredfold, and giving fragments that differ only in H their own sizes, in place of one, moved some onsets by over 200 K, in several functionals alike. Growth counts as the film's where it's near its composition, the precursor doesn't go on depositing with its residues, and no one foreign solid stays favoured, with over one atom a nm² of its foreign elements on the face, through all the doses (in unlimited growth, the precursor's) of the last cycle, or of most of the last ones where they swing. One usually is after some dose, so a real film may be impure. Growth doesn't count as self-limited where a longer dose of the precursor, or of a co-reactant with Al or Zn, was found to raise the deposit steeply, to several layers. All four functionals put every checked deposition from a halide, a carbonyl or RuO4 too far uphill, by about half of its enthalpy's mean size, so a lack of growth, or etching, may be false even where they agree. This model missed our pass mark against published processes (70% of each outcome right, and temperatures within 50 K, better than guessing their median and 75% in order). So did an earlier version, whose cases guided its changes. It ran at its own doses, on flat faces, and is fitted to no case, but wasn't built blind to any. Growth counted, self-limited or not, at any temperature that the paper tried, unless one foreign solid stayed favoured. The figures are rev-vdW-DF2's. Its new cases are too few for a pass. Of 6 processes that grew the metal, it grew it in 3, but all of those are just old cases with one more dose. In 6 that grew an oxide or a nitride, it grew no metal, but nothing else either. For 7 precursors, its temperatures of decomposition were a mean 219 K from the published ones (42% of the absolute temperature; +162 K with its sign), or 120 K (23%; +40 K) if their carbon can become graphite, against 85 K for guessing their median. Many of the published ones are only upper bounds, and one is disputed. On the old cases, which are no test of the changes, it grew the metal in 19 of the 24 that did (RPBE in 4, and rev-vdW-DF2 in 2 if every adsorbate crowds every other), and wrongly in 3 of the 11 that didn't. It was off by 78 K (16%; +58 K) in 18 lowest reported temperatures of growth, against 47 K for guessing, and by 267 K (50%; +255 K) in 8 of decomposition, or 126 K (24%; +37 K) with graphite, against 86 K. Temperatures outside 50 to 650 °C count as those ends, and without graphite 9 of the 15 precursors didn't decompose below 650 °C. Most of the processes that grew the metal burn the ligands of Ru, Rh or Ir, and none confirms the model's growth from a chloride, or of a silicide or an aluminide. The model also missed our pass mark on published processes for Co, Cu, Ni, Pt, W and four nitrides, with no silicide or aluminide among them. They were listed beforehand, but the model was then changed after runs on closely related cycles, and a few weren't calculated. In rev-vdW-DF2 it grew the metal in 13 of 15 that did (7 if every adsorbate crowds every other, and 4 in RPBE), though two of those were only a Cu precursor's own decomposition. The count stayed at 13 until more of nitrogen's steps were added, which made it 14, but that came after these results had been seen, so the gain is no test. It grew the metal in just 2 of 12 more that had been set aside as poorer tests. It grew a conducting nitride in 2 of 10 that did, and only from 450 °C. Of 28 that gave an oxide, another nitride or nothing, it wrongly grew the conductor in 11 (4 with that crowding), and nothing in 14. With O₂ or O₃ as the only co-reactant, all 12 processes of Co, Cu, Ni and W really gave oxides, but it gave the metal in 7. It was off by a mean 122 K (23% of the absolute temperature; +89 K with its sign) in 11 lowest reported temperatures of growth, most of all on the nitrides, against 79 K for guessing their median. In 11 temperatures of decomposition, many only bounds and none on Cu or Ni, it was off by 264 K (51%; +264 K), or 135 K (26%; +84 K) with graphite, against 66 K. Those figures count as 650 °C the 2 that didn't grow below that, and the 7 that didn't decompose (1 with graphite)."], "members": [{"member": "Ni(CH2CHCH2)2", "note": "None up to 923 K in RPBE. Perhaps lower in rev-vdW-DF2, r²SCAN+rVV10 and optB88-vdW. Any metal from the precursor by itself grows at this compound face's rates, though it would soon cover the face, so such growth may be false. The precursor's carbon has no sink in the model's main runs, so any that stays shuts the face, and limits the growth by assumption. A lack of deposition by the precursor alone, or a window's upper end, is therefore no sign that it's stable. In the other limit, if its carbon can also become graphite with no barrier, which may be too easy, the precursor alone first goes on depositing at 150 °C in rev-vdW-DF2. Only bare C atoms and chains become graphite, so any other fragments can jam the face, and delay that by over 100 K.", "rev-vdW-DF2": 323.0, "r²SCAN+rVV10": 323.0, "optB88-vdW": 323.0}, {"member": "Ni(CH2CHCH2)Cp", "note": "None up to 923 K in RPBE. Perhaps lower in r²SCAN+rVV10. The precursor's carbon has no sink in the model's main runs, so any that stays shuts the face, and limits the growth by assumption. A lack of deposition by the precursor alone, or a window's upper end, is therefore no sign that it's stable. In the other limit, if its carbon can also become graphite with no barrier, which may be too easy, the precursor alone first goes on depositing at 400 °C in rev-vdW-DF2. Only bare C atoms and chains become graphite, so any other fragments can jam the face, and delay that by over 100 K.", "rev-vdW-DF2": 423.0, "r²SCAN+rVV10": 323.0, "optB88-vdW": 473.0}, {"member": "Ni(CO)4", "note": "None up to 923 K in RPBE. With shared crowding, none. Any metal from the precursor by itself grows at this compound face's rates, though it would soon cover the face, so such growth may be false. The precursor's carbon has no sink in the model's main runs, so any that stays shuts the face, and limits the growth by assumption. A lack of deposition by the precursor alone, or a window's upper end, is therefore no sign that it's stable. In the other limit, if its carbon can also become graphite with no barrier, which may be too easy, the precursor alone first goes on depositing at 50 °C in rev-vdW-DF2. Only bare C atoms and chains become graphite, so any other fragments can jam the face, and delay that by over 100 K.", "rev-vdW-DF2": 748.0, "r²SCAN+rVV10": 673.0, "optB88-vdW": 823.0}, {"member": "Ni(EtCp)2", "note": "None up to 923 K in rev-vdW-DF2 and RPBE. Perhaps lower in r²SCAN+rVV10. Any metal from the precursor by itself grows at this compound face's rates, though it would soon cover the face, so such growth may be false. The precursor's carbon has no sink in the model's main runs, so any that stays shuts the face, and limits the growth by assumption. A lack of deposition by the precursor alone, or a window's upper end, is therefore no sign that it's stable. In the other limit, if its carbon can also become graphite with no barrier, which may be too easy, the precursor alone first goes on depositing at 225 °C in rev-vdW-DF2. Only bare C atoms and chains become graphite, so any other fragments can jam the face, and delay that by over 100 K.", "r²SCAN+rVV10": 323.0, "optB88-vdW": 498.0}, {"member": "Ni(Me-amd)2", "note": "None up to 923 K in RPBE. Perhaps lower in r²SCAN+rVV10. Any metal from the precursor by itself grows at this compound face's rates, though it would soon cover the face, so such growth may be false. As the precursor lands, a ligand already lets go of much of its hold on the metal, so its binding includes that, and its first barriers aren't those of the whole molecule. Whether a search finds such a form is partly chance, and can make similar precursors' binding differ by over 2 eV. The precursor's carbon has no sink in the model's main runs, so any that stays shuts the face, and limits the growth by assumption. A lack of deposition by the precursor alone, or a window's upper end, is therefore no sign that it's stable. In the other limit, if its carbon can also become graphite with no barrier, which may be too easy, the precursor alone first goes on depositing at 75 °C in rev-vdW-DF2. Only bare C atoms and chains become graphite, so any other fragments can jam the face, and delay that by over 100 K.", "rev-vdW-DF2": 348.0, "r²SCAN+rVV10": 323.0, "optB88-vdW": 398.0}, {"member": "Ni(acac)2", "note": "None up to 923 K in RPBE. Perhaps lower in rev-vdW-DF2, r²SCAN+rVV10 and optB88-vdW. The precursor's carbon has no sink in the model's main runs, so any that stays shuts the face, and limits the growth by assumption. A lack of deposition by the precursor alone, or a window's upper end, is therefore no sign that it's stable. In the other limit, if its carbon can also become graphite with no barrier, which may be too easy, the precursor alone still stops up to 650 °C in rev-vdW-DF2. Other residues, or fragments that don't reach bare C, can still shut the face, so that is no sign of stability either.", "rev-vdW-DF2": 323.0, "r²SCAN+rVV10": 323.0, "optB88-vdW": 323.0}, {"member": "Ni(dmap)2", "note": "None up to 923 K in RPBE. With shared crowding, 423 K. Any metal from the precursor by itself grows at this compound face's rates, though it would soon cover the face, so such growth may be false. The precursor's carbon has no sink in the model's main runs, so any that stays shuts the face, and limits the growth by assumption. A lack of deposition by the precursor alone, or a window's upper end, is therefore no sign that it's stable. In the other limit, if its carbon can also become graphite with no barrier, which may be too easy, the precursor alone first goes on depositing at 75 °C in rev-vdW-DF2. Only bare C atoms and chains become graphite, so any other fragments can jam the face, and delay that by over 100 K.", "rev-vdW-DF2": 398.0, "r²SCAN+rVV10": 398.0}, {"member": "Ni(iPr-amd)2", "note": "None up to 923 K in RPBE. Perhaps lower in rev-vdW-DF2, r²SCAN+rVV10 and optB88-vdW. As the precursor lands, a ligand already lets go of much of its hold on the metal, so its binding includes that, and its first barriers aren't those of the whole molecule. Whether a search finds such a form is partly chance, and can make similar precursors' binding differ by over 2 eV. The precursor's carbon has no sink in the model's main runs, so any that stays shuts the face, and limits the growth by assumption. A lack of deposition by the precursor alone, or a window's upper end, is therefore no sign that it's stable. In the other limit, if its carbon can also become graphite with no barrier, which may be too easy, the precursor alone first goes on depositing at 450 °C in rev-vdW-DF2. Only bare C atoms and chains become graphite, so any other fragments can jam the face, and delay that by over 100 K.", "rev-vdW-DF2": 323.0, "r²SCAN+rVV10": 323.0, "optB88-vdW": 323.0}, {"member": "Ni(iPr-dad)2", "note": "None up to 923 K in RPBE. Perhaps lower in rev-vdW-DF2, r²SCAN+rVV10 and optB88-vdW. The precursor's carbon has no sink in the model's main runs, so any that stays shuts the face, and limits the growth by assumption. A lack of deposition by the precursor alone, or a window's upper end, is therefore no sign that it's stable. In the other limit, if its carbon can also become graphite with no barrier, which may be too easy, the precursor alone first goes on depositing at 500 °C in rev-vdW-DF2. Only bare C atoms and chains become graphite, so any other fragments can jam the face, and delay that by over 100 K.", "rev-vdW-DF2": 323.0, "r²SCAN+rVV10": 323.0, "optB88-vdW": 323.0}, {"member": "Ni(tmeda)Cl2", "note": "With shared crowding, 598 K. The precursor's carbon has no sink in the model's main runs, so any that stays shuts the face, and limits the growth by assumption. A lack of deposition by the precursor alone, or a window's upper end, is therefore no sign that it's stable. In the other limit, if its carbon can also become graphite with no barrier, which may be too easy, the precursor alone first goes on depositing at 425 °C in rev-vdW-DF2. Only bare C atoms and chains become graphite, so any other fragments can jam the face, and delay that by over 100 K. Each functional takes free Ni(tmeda)Cl2 at its own lowest spin, with 0 unpaired electrons in rev-vdW-DF2, but 2 in r²SCAN+rVV10 and 2 in RPBE. On the face they all began from rev-vdW-DF2's spin, so one that favours another may bind it too weakly, by up to several tenths of an eV.", "r²SCAN+rVV10": 348.0, "optB88-vdW": 648.0, "RPBE": 898.0}, {"member": "NiCp(NO)", "note": "The precursor's carbon has no sink in the model's main runs, so any that stays shuts the face, and limits the growth by assumption. A lack of deposition by the precursor alone, or a window's upper end, is therefore no sign that it's stable. In the other limit, if its carbon can also become graphite with no barrier, which may be too easy, the precursor alone still stops up to 650 °C in rev-vdW-DF2. Other residues, or fragments that don't reach bare C, can still shut the face, so that is no sign of stability either.", "rev-vdW-DF2": 598.0, "r²SCAN+rVV10": 623.0, "optB88-vdW": 598.0, "RPBE": 698.0}]}, {"quantity": "the lowest temperature at which the precursor by itself goes on depositing if its carbon can also become graphite with no barrier, in K", "methods_and_checks": ["Our own mean-field simulations of thermal ALD on one face of the film, every 25 °C from 50 to 650 °C, with rate constants from plane-wave DFT: rev-vdW-DF2's structures and vibrations, and each functional's single points. Doses are 10 Pa of the precursor for 2 s and 100 Pa of each co-reactant for 10 s. optB88-vdW is close kin to rev-vdW-DF2, and RPBE has no dispersion, which can give a molecule a false barrier to landing. The model has only the film's own surface and buries free carbon only where a quantity says so, so it can miss the decomposition that ends a real window. It assumes that by-products never return, so that an uphill cycle can run, that a dose of Si or B limits itself, and that just one layer of a compound film can react in a cycle, and mixes freely. It also assumes that H and a co-reactant's own species don't crowd the precursor's, though in DFT's layers they do. Many windows rest on that, so a note gives rev-vdW-DF2's value with shared crowding where it differs. Each cycle has its own list of steps, whose choice can change a carbon-bearing precursor's growth hundreds of times, and decide whether there is any. A full layer can jam, since a step's products need their whole size in it, which can give a false lack of growth. Growth can be very sensitive to those sizes: making one residue 7% smaller cut one cycle's a hundredfold, and giving fragments that differ only in H their own sizes, in place of one, moved some onsets by over 200 K, in several functionals alike. Growth counts as the film's where it's near its composition, the precursor doesn't go on depositing with its residues, and no one foreign solid stays favoured, with over one atom a nm² of its foreign elements on the face, through all the doses (in unlimited growth, the precursor's) of the last cycle, or of most of the last ones where they swing. One usually is after some dose, so a real film may be impure. Growth doesn't count as self-limited where a longer dose of the precursor, or of a co-reactant with Al or Zn, was found to raise the deposit steeply, to several layers. All four functionals put every checked deposition from a halide, a carbonyl or RuO4 too far uphill, by about half of its enthalpy's mean size, so a lack of growth, or etching, may be false even where they agree. This model missed our pass mark against published processes (70% of each outcome right, and temperatures within 50 K, better than guessing their median and 75% in order). So did an earlier version, whose cases guided its changes. It ran at its own doses, on flat faces, and is fitted to no case, but wasn't built blind to any. Growth counted, self-limited or not, at any temperature that the paper tried, unless one foreign solid stayed favoured. The figures are rev-vdW-DF2's. Its new cases are too few for a pass. Of 6 processes that grew the metal, it grew it in 3, but all of those are just old cases with one more dose. In 6 that grew an oxide or a nitride, it grew no metal, but nothing else either. For 7 precursors, its temperatures of decomposition were a mean 219 K from the published ones (42% of the absolute temperature; +162 K with its sign), or 120 K (23%; +40 K) if their carbon can become graphite, against 85 K for guessing their median. Many of the published ones are only upper bounds, and one is disputed. On the old cases, which are no test of the changes, it grew the metal in 19 of the 24 that did (RPBE in 4, and rev-vdW-DF2 in 2 if every adsorbate crowds every other), and wrongly in 3 of the 11 that didn't. It was off by 78 K (16%; +58 K) in 18 lowest reported temperatures of growth, against 47 K for guessing, and by 267 K (50%; +255 K) in 8 of decomposition, or 126 K (24%; +37 K) with graphite, against 86 K. Temperatures outside 50 to 650 °C count as those ends, and without graphite 9 of the 15 precursors didn't decompose below 650 °C. Most of the processes that grew the metal burn the ligands of Ru, Rh or Ir, and none confirms the model's growth from a chloride, or of a silicide or an aluminide. The model also missed our pass mark on published processes for Co, Cu, Ni, Pt, W and four nitrides, with no silicide or aluminide among them. They were listed beforehand, but the model was then changed after runs on closely related cycles, and a few weren't calculated. In rev-vdW-DF2 it grew the metal in 13 of 15 that did (7 if every adsorbate crowds every other, and 4 in RPBE), though two of those were only a Cu precursor's own decomposition. The count stayed at 13 until more of nitrogen's steps were added, which made it 14, but that came after these results had been seen, so the gain is no test. It grew the metal in just 2 of 12 more that had been set aside as poorer tests. It grew a conducting nitride in 2 of 10 that did, and only from 450 °C. Of 28 that gave an oxide, another nitride or nothing, it wrongly grew the conductor in 11 (4 with that crowding), and nothing in 14. With O₂ or O₃ as the only co-reactant, all 12 processes of Co, Cu, Ni and W really gave oxides, but it gave the metal in 7. It was off by a mean 122 K (23% of the absolute temperature; +89 K with its sign) in 11 lowest reported temperatures of growth, most of all on the nitrides, against 79 K for guessing their median. In 11 temperatures of decomposition, many only bounds and none on Cu or Ni, it was off by 264 K (51%; +264 K), or 135 K (26%; +84 K) with graphite, against 66 K. Those figures count as 650 °C the 2 that didn't grow below that, and the 7 that didn't decompose (1 with graphite)."], "members": [{"member": "Ni(CH2CHCH2)2", "note": "No temperature can be given in RPBE. Any metal from the precursor by itself grows at this compound face's rates, though it would soon cover the face, so such growth may be false. The precursor's carbon has no sink in the model's main runs, so any that stays shuts the face, and limits the growth by assumption. A lack of deposition by the precursor alone, or a window's upper end, is therefore no sign that it's stable. In the other limit, if its carbon can also become graphite with no barrier, which may be too easy, the precursor alone first goes on depositing at 150 °C in rev-vdW-DF2. Only bare C atoms and chains become graphite, so any other fragments can jam the face, and delay that by over 100 K.", "rev-vdW-DF2": 423.0, "r²SCAN+rVV10": 423.0}, {"member": "Ni(CH2CHCH2)Cp", "note": "No temperature can be given in RPBE. The precursor's carbon has no sink in the model's main runs, so any that stays shuts the face, and limits the growth by assumption. A lack of deposition by the precursor alone, or a window's upper end, is therefore no sign that it's stable. In the other limit, if its carbon can also become graphite with no barrier, which may be too easy, the precursor alone first goes on depositing at 400 °C in rev-vdW-DF2. Only bare C atoms and chains become graphite, so any other fragments can jam the face, and delay that by over 100 K.", "rev-vdW-DF2": 673.0, "r²SCAN+rVV10": 648.0, "optB88-vdW": 698.0}, {"member": "Ni(CO)4", "note": "Perhaps lower in rev-vdW-DF2, optB88-vdW and RPBE. With shared crowding, 348 K. Any metal from the precursor by itself grows at this compound face's rates, though it would soon cover the face, so such growth may be false. The precursor's carbon has no sink in the model's main runs, so any that stays shuts the face, and limits the growth by assumption. A lack of deposition by the precursor alone, or a window's upper end, is therefore no sign that it's stable. In the other limit, if its carbon can also become graphite with no barrier, which may be too easy, the precursor alone first goes on depositing at 50 °C in rev-vdW-DF2. Only bare C atoms and chains become graphite, so any other fragments can jam the face, and delay that by over 100 K.", "rev-vdW-DF2": 323.0, "r²SCAN+rVV10": 348.0, "optB88-vdW": 323.0, "RPBE": 323.0}, {"member": "Ni(EtCp)2", "note": "No temperature can be given in RPBE. Any metal from the precursor by itself grows at this compound face's rates, though it would soon cover the face, so such growth may be false. The precursor's carbon has no sink in the model's main runs, so any that stays shuts the face, and limits the growth by assumption. A lack of deposition by the precursor alone, or a window's upper end, is therefore no sign that it's stable. In the other limit, if its carbon can also become graphite with no barrier, which may be too easy, the precursor alone first goes on depositing at 225 °C in rev-vdW-DF2. Only bare C atoms and chains become graphite, so any other fragments can jam the face, and delay that by over 100 K.", "rev-vdW-DF2": 498.0, "r²SCAN+rVV10": 623.0, "optB88-vdW": 523.0}, {"member": "Ni(Me-amd)2", "note": "Any metal from the precursor by itself grows at this compound face's rates, though it would soon cover the face, so such growth may be false. As the precursor lands, a ligand already lets go of much of its hold on the metal, so its binding includes that, and its first barriers aren't those of the whole molecule. Whether a search finds such a form is partly chance, and can make similar precursors' binding differ by over 2 eV. The precursor's carbon has no sink in the model's main runs, so any that stays shuts the face, and limits the growth by assumption. A lack of deposition by the precursor alone, or a window's upper end, is therefore no sign that it's stable. In the other limit, if its carbon can also become graphite with no barrier, which may be too easy, the precursor alone first goes on depositing at 75 °C in rev-vdW-DF2. Only bare C atoms and chains become graphite, so any other fragments can jam the face, and delay that by over 100 K.", "rev-vdW-DF2": 348.0, "r²SCAN+rVV10": 598.0, "optB88-vdW": 398.0, "RPBE": 473.0}, {"member": "Ni(acac)2", "note": "No temperature can be given in rev-vdW-DF2, r²SCAN+rVV10, optB88-vdW and RPBE. The precursor's carbon has no sink in the model's main runs, so any that stays shuts the face, and limits the growth by assumption. A lack of deposition by the precursor alone, or a window's upper end, is therefore no sign that it's stable. In the other limit, if its carbon can also become graphite with no barrier, which may be too easy, the precursor alone still stops up to 650 °C in rev-vdW-DF2. Other residues, or fragments that don't reach bare C, can still shut the face, so that is no sign of stability either."}, {"member": "Ni(dmap)2", "note": "No temperature can be given in RPBE. Any metal from the precursor by itself grows at this compound face's rates, though it would soon cover the face, so such growth may be false. The precursor's carbon has no sink in the model's main runs, so any that stays shuts the face, and limits the growth by assumption. A lack of deposition by the precursor alone, or a window's upper end, is therefore no sign that it's stable. In the other limit, if its carbon can also become graphite with no barrier, which may be too easy, the precursor alone first goes on depositing at 75 °C in rev-vdW-DF2. Only bare C atoms and chains become graphite, so any other fragments can jam the face, and delay that by over 100 K.", "rev-vdW-DF2": 348.0, "optB88-vdW": 398.0}, {"member": "Ni(iPr-amd)2", "note": "No temperature can be given in RPBE. As the precursor lands, a ligand already lets go of much of its hold on the metal, so its binding includes that, and its first barriers aren't those of the whole molecule. Whether a search finds such a form is partly chance, and can make similar precursors' binding differ by over 2 eV. The precursor's carbon has no sink in the model's main runs, so any that stays shuts the face, and limits the growth by assumption. A lack of deposition by the precursor alone, or a window's upper end, is therefore no sign that it's stable. In the other limit, if its carbon can also become graphite with no barrier, which may be too easy, the precursor alone first goes on depositing at 450 °C in rev-vdW-DF2. Only bare C atoms and chains become graphite, so any other fragments can jam the face, and delay that by over 100 K.", "rev-vdW-DF2": 723.0, "r²SCAN+rVV10": 798.0, "optB88-vdW": 748.0}, {"member": "Ni(iPr-dad)2", "note": "No temperature can be given in RPBE. The precursor's carbon has no sink in the model's main runs, so any that stays shuts the face, and limits the growth by assumption. A lack of deposition by the precursor alone, or a window's upper end, is therefore no sign that it's stable. In the other limit, if its carbon can also become graphite with no barrier, which may be too easy, the precursor alone first goes on depositing at 500 °C in rev-vdW-DF2. Only bare C atoms and chains become graphite, so any other fragments can jam the face, and delay that by over 100 K.", "rev-vdW-DF2": 773.0, "r²SCAN+rVV10": 848.0, "optB88-vdW": 798.0}, {"member": "Ni(tmeda)Cl2", "note": "With shared crowding, 723 K. The precursor's carbon has no sink in the model's main runs, so any that stays shuts the face, and limits the growth by assumption. A lack of deposition by the precursor alone, or a window's upper end, is therefore no sign that it's stable. In the other limit, if its carbon can also become graphite with no barrier, which may be too easy, the precursor alone first goes on depositing at 425 °C in rev-vdW-DF2. Only bare C atoms and chains become graphite, so any other fragments can jam the face, and delay that by over 100 K. Each functional takes free Ni(tmeda)Cl2 at its own lowest spin, with 0 unpaired electrons in rev-vdW-DF2, but 2 in r²SCAN+rVV10 and 2 in RPBE. On the face they all began from rev-vdW-DF2's spin, so one that favours another may bind it too weakly, by up to several tenths of an eV.", "rev-vdW-DF2": 698.0, "r²SCAN+rVV10": 773.0, "optB88-vdW": 698.0, "RPBE": 873.0}, {"member": "NiCp(NO)", "note": "No temperature can be given in rev-vdW-DF2, r²SCAN+rVV10, optB88-vdW and RPBE. The precursor's carbon has no sink in the model's main runs, so any that stays shuts the face, and limits the growth by assumption. A lack of deposition by the precursor alone, or a window's upper end, is therefore no sign that it's stable. In the other limit, if its carbon can also become graphite with no barrier, which may be too easy, the precursor alone still stops up to 650 °C in rev-vdW-DF2. Other residues, or fragments that don't reach bare C, can still shut the face, so that is no sign of stability either."}]}, {"quantity": "the width of the film's window of self-limited growth up to 400 °C, in K (25 for each temperature in it)", "methods_and_checks": ["Our own mean-field simulations of thermal ALD on one face of the film, every 25 °C from 50 to 650 °C, with rate constants from plane-wave DFT: rev-vdW-DF2's structures and vibrations, and each functional's single points. Doses are 10 Pa of the precursor for 2 s and 100 Pa of each co-reactant for 10 s. optB88-vdW is close kin to rev-vdW-DF2, and RPBE has no dispersion, which can give a molecule a false barrier to landing. The model has only the film's own surface and buries free carbon only where a quantity says so, so it can miss the decomposition that ends a real window. It assumes that by-products never return, so that an uphill cycle can run, that a dose of Si or B limits itself, and that just one layer of a compound film can react in a cycle, and mixes freely. It also assumes that H and a co-reactant's own species don't crowd the precursor's, though in DFT's layers they do. Many windows rest on that, so a note gives rev-vdW-DF2's value with shared crowding where it differs. Each cycle has its own list of steps, whose choice can change a carbon-bearing precursor's growth hundreds of times, and decide whether there is any. A full layer can jam, since a step's products need their whole size in it, which can give a false lack of growth. Growth can be very sensitive to those sizes: making one residue 7% smaller cut one cycle's a hundredfold, and giving fragments that differ only in H their own sizes, in place of one, moved some onsets by over 200 K, in several functionals alike. Growth counts as the film's where it's near its composition, the precursor doesn't go on depositing with its residues, and no one foreign solid stays favoured, with over one atom a nm² of its foreign elements on the face, through all the doses (in unlimited growth, the precursor's) of the last cycle, or of most of the last ones where they swing. One usually is after some dose, so a real film may be impure. Growth doesn't count as self-limited where a longer dose of the precursor, or of a co-reactant with Al or Zn, was found to raise the deposit steeply, to several layers. All four functionals put every checked deposition from a halide, a carbonyl or RuO4 too far uphill, by about half of its enthalpy's mean size, so a lack of growth, or etching, may be false even where they agree. This model missed our pass mark against published processes (70% of each outcome right, and temperatures within 50 K, better than guessing their median and 75% in order). So did an earlier version, whose cases guided its changes. It ran at its own doses, on flat faces, and is fitted to no case, but wasn't built blind to any. Growth counted, self-limited or not, at any temperature that the paper tried, unless one foreign solid stayed favoured. The figures are rev-vdW-DF2's. Its new cases are too few for a pass. Of 6 processes that grew the metal, it grew it in 3, but all of those are just old cases with one more dose. In 6 that grew an oxide or a nitride, it grew no metal, but nothing else either. For 7 precursors, its temperatures of decomposition were a mean 219 K from the published ones (42% of the absolute temperature; +162 K with its sign), or 120 K (23%; +40 K) if their carbon can become graphite, against 85 K for guessing their median. Many of the published ones are only upper bounds, and one is disputed. On the old cases, which are no test of the changes, it grew the metal in 19 of the 24 that did (RPBE in 4, and rev-vdW-DF2 in 2 if every adsorbate crowds every other), and wrongly in 3 of the 11 that didn't. It was off by 78 K (16%; +58 K) in 18 lowest reported temperatures of growth, against 47 K for guessing, and by 267 K (50%; +255 K) in 8 of decomposition, or 126 K (24%; +37 K) with graphite, against 86 K. Temperatures outside 50 to 650 °C count as those ends, and without graphite 9 of the 15 precursors didn't decompose below 650 °C. Most of the processes that grew the metal burn the ligands of Ru, Rh or Ir, and none confirms the model's growth from a chloride, or of a silicide or an aluminide. The model also missed our pass mark on published processes for Co, Cu, Ni, Pt, W and four nitrides, with no silicide or aluminide among them. They were listed beforehand, but the model was then changed after runs on closely related cycles, and a few weren't calculated. In rev-vdW-DF2 it grew the metal in 13 of 15 that did (7 if every adsorbate crowds every other, and 4 in RPBE), though two of those were only a Cu precursor's own decomposition. The count stayed at 13 until more of nitrogen's steps were added, which made it 14, but that came after these results had been seen, so the gain is no test. It grew the metal in just 2 of 12 more that had been set aside as poorer tests. It grew a conducting nitride in 2 of 10 that did, and only from 450 °C. Of 28 that gave an oxide, another nitride or nothing, it wrongly grew the conductor in 11 (4 with that crowding), and nothing in 14. With O₂ or O₃ as the only co-reactant, all 12 processes of Co, Cu, Ni and W really gave oxides, but it gave the metal in 7. It was off by a mean 122 K (23% of the absolute temperature; +89 K with its sign) in 11 lowest reported temperatures of growth, most of all on the nitrides, against 79 K for guessing their median. In 11 temperatures of decomposition, many only bounds and none on Cu or Ni, it was off by 264 K (51%; +264 K), or 135 K (26%; +84 K) with graphite, against 66 K. Those figures count as 650 °C the 2 that didn't grow below that, and the 7 that didn't decompose (1 with graphite)."], "members": [{"member": "Ni(CH2CHCH2)2", "note": "Any metal from the precursor by itself grows at this compound face's rates, though it would soon cover the face, so such growth may be false. The precursor's carbon has no sink in the model's main runs, so any that stays shuts the face, and limits the growth by assumption. A lack of deposition by the precursor alone, or a window's upper end, is therefore no sign that it's stable. In the other limit, if its carbon can also become graphite with no barrier, which may be too easy, the precursor alone first goes on depositing at 150 °C in rev-vdW-DF2. Only bare C atoms and chains become graphite, so any other fragments can jam the face, and delay that by over 100 K.", "rev-vdW-DF2": 0.0, "r²SCAN+rVV10": 0.0, "optB88-vdW": 0.0, "RPBE": 0.0}, {"member": "Ni(CH2CHCH2)Cp", "note": "The precursor's carbon has no sink in the model's main runs, so any that stays shuts the face, and limits the growth by assumption. A lack of deposition by the precursor alone, or a window's upper end, is therefore no sign that it's stable. In the other limit, if its carbon can also become graphite with no barrier, which may be too easy, the precursor alone first goes on depositing at 400 °C in rev-vdW-DF2. Only bare C atoms and chains become graphite, so any other fragments can jam the face, and delay that by over 100 K.", "rev-vdW-DF2": 0.0, "r²SCAN+rVV10": 0.0, "optB88-vdW": 0.0, "RPBE": 0.0}, {"member": "Ni(CO)4", "note": "Any metal from the precursor by itself grows at this compound face's rates, though it would soon cover the face, so such growth may be false. The precursor's carbon has no sink in the model's main runs, so any that stays shuts the face, and limits the growth by assumption. A lack of deposition by the precursor alone, or a window's upper end, is therefore no sign that it's stable. In the other limit, if its carbon can also become graphite with no barrier, which may be too easy, the precursor alone first goes on depositing at 50 °C in rev-vdW-DF2. Only bare C atoms and chains become graphite, so any other fragments can jam the face, and delay that by over 100 K.", "rev-vdW-DF2": 0.0, "r²SCAN+rVV10": 0.0, "optB88-vdW": 0.0, "RPBE": 0.0}, {"member": "Ni(EtCp)2", "note": "Any metal from the precursor by itself grows at this compound face's rates, though it would soon cover the face, so such growth may be false. The precursor's carbon has no sink in the model's main runs, so any that stays shuts the face, and limits the growth by assumption. A lack of deposition by the precursor alone, or a window's upper end, is therefore no sign that it's stable. In the other limit, if its carbon can also become graphite with no barrier, which may be too easy, the precursor alone first goes on depositing at 225 °C in rev-vdW-DF2. Only bare C atoms and chains become graphite, so any other fragments can jam the face, and delay that by over 100 K.", "rev-vdW-DF2": 0.0, "r²SCAN+rVV10": 0.0, "optB88-vdW": 0.0, "RPBE": 0.0}, {"member": "Ni(Me-amd)2", "note": "Any metal from the precursor by itself grows at this compound face's rates, though it would soon cover the face, so such growth may be false. As the precursor lands, a ligand already lets go of much of its hold on the metal, so its binding includes that, and its first barriers aren't those of the whole molecule. Whether a search finds such a form is partly chance, and can make similar precursors' binding differ by over 2 eV. The precursor's carbon has no sink in the model's main runs, so any that stays shuts the face, and limits the growth by assumption. A lack of deposition by the precursor alone, or a window's upper end, is therefore no sign that it's stable. In the other limit, if its carbon can also become graphite with no barrier, which may be too easy, the precursor alone first goes on depositing at 75 °C in rev-vdW-DF2. Only bare C atoms and chains become graphite, so any other fragments can jam the face, and delay that by over 100 K. At 200 to 225 °C in r²SCAN+rVV10 the cycles don't settle, but swing, and their mean is given. Such swings need the model's uniform layer, and may not be real.", "rev-vdW-DF2": 0.0, "r²SCAN+rVV10": 0.0, "optB88-vdW": 0.0, "RPBE": 0.0}, {"member": "Ni(PF3)4", "rev-vdW-DF2": 0.0, "r²SCAN+rVV10": 0.0, "optB88-vdW": 0.0, "RPBE": 0.0}, {"member": "Ni(acac)2", "note": "The precursor's carbon has no sink in the model's main runs, so any that stays shuts the face, and limits the growth by assumption. A lack of deposition by the precursor alone, or a window's upper end, is therefore no sign that it's stable. In the other limit, if its carbon can also become graphite with no barrier, which may be too easy, the precursor alone still stops up to 650 °C in rev-vdW-DF2. Other residues, or fragments that don't reach bare C, can still shut the face, so that is no sign of stability either.", "rev-vdW-DF2": 0.0, "r²SCAN+rVV10": 0.0, "optB88-vdW": 0.0, "RPBE": 0.0}, {"member": "Ni(dmap)2", "note": "Any metal from the precursor by itself grows at this compound face's rates, though it would soon cover the face, so such growth may be false. The precursor's carbon has no sink in the model's main runs, so any that stays shuts the face, and limits the growth by assumption. A lack of deposition by the precursor alone, or a window's upper end, is therefore no sign that it's stable. In the other limit, if its carbon can also become graphite with no barrier, which may be too easy, the precursor alone first goes on depositing at 75 °C in rev-vdW-DF2. Only bare C atoms and chains become graphite, so any other fragments can jam the face, and delay that by over 100 K. ", "rev-vdW-DF2": 0.0, "r²SCAN+rVV10": 0.0, "optB88-vdW": 0.0, "RPBE": 0.0}, {"member": "Ni(iPr-amd)2", "note": "As the precursor lands, a ligand already lets go of much of its hold on the metal, so its binding includes that, and its first barriers aren't those of the whole molecule. Whether a search finds such a form is partly chance, and can make similar precursors' binding differ by over 2 eV. The precursor's carbon has no sink in the model's main runs, so any that stays shuts the face, and limits the growth by assumption. A lack of deposition by the precursor alone, or a window's upper end, is therefore no sign that it's stable. In the other limit, if its carbon can also become graphite with no barrier, which may be too easy, the precursor alone first goes on depositing at 450 °C in rev-vdW-DF2. Only bare C atoms and chains become graphite, so any other fragments can jam the face, and delay that by over 100 K.", "rev-vdW-DF2": 0.0, "r²SCAN+rVV10": 0.0, "optB88-vdW": 0.0, "RPBE": 0.0}, {"member": "Ni(iPr-dad)2", "note": "The precursor's carbon has no sink in the model's main runs, so any that stays shuts the face, and limits the growth by assumption. A lack of deposition by the precursor alone, or a window's upper end, is therefore no sign that it's stable. In the other limit, if its carbon can also become graphite with no barrier, which may be too easy, the precursor alone first goes on depositing at 500 °C in rev-vdW-DF2. Only bare C atoms and chains become graphite, so any other fragments can jam the face, and delay that by over 100 K.", "rev-vdW-DF2": 0.0, "r²SCAN+rVV10": 0.0, "optB88-vdW": 0.0, "RPBE": 0.0}, {"member": "Ni(tmeda)Cl2", "note": "The precursor's carbon has no sink in the model's main runs, so any that stays shuts the face, and limits the growth by assumption. A lack of deposition by the precursor alone, or a window's upper end, is therefore no sign that it's stable. In the other limit, if its carbon can also become graphite with no barrier, which may be too easy, the precursor alone first goes on depositing at 425 °C in rev-vdW-DF2. Only bare C atoms and chains become graphite, so any other fragments can jam the face, and delay that by over 100 K. Each functional takes free Ni(tmeda)Cl2 at its own lowest spin, with 0 unpaired electrons in rev-vdW-DF2, but 2 in r²SCAN+rVV10 and 2 in RPBE. On the face they all began from rev-vdW-DF2's spin, so one that favours another may bind it too weakly, by up to several tenths of an eV.", "rev-vdW-DF2": 0.0, "r²SCAN+rVV10": 0.0, "optB88-vdW": 0.0, "RPBE": 0.0}, {"member": "NiCl2", "note": "For this halide the functionals may err downhill. rev-vdW-DF2's enthalpy of NiCl2(g) → Ni(s) + Cl2(g) at 25 °C is 0.29 eV, 63% under CCSD(T)'s 0.78 (which uses the metal's measured sublimation), and optB88-vdW's is near it. So their growth, above all by the precursor alone, may be false or begin too cold. Any metal from the precursor by itself grows at this compound face's rates, though it would soon cover the face, so such growth may be false. In rev-vdW-DF2 NiCl2's dose is over 10,000 times its vapour pressure at 50 to 275 °C, so it would probably just condense there. The model doesn't let it, so any growth there may be false. Growth counts as self-limited at 500 °C in optB88-vdW, but may not be saturated, since at up to 100 K less the deposit rises steeply with a longer dose. In rev-vdW-DF2 at 250 to 400 °C a dose converts or removes nearly all of the main solid in the one layer within reach, so with a deeper reach it might go on.", "rev-vdW-DF2": 0.0, "r²SCAN+rVV10": 0.0, "optB88-vdW": 0.0, "RPBE": 0.0}, {"member": "NiCp(NO)", "note": "The precursor's carbon has no sink in the model's main runs, so any that stays shuts the face, and limits the growth by assumption. A lack of deposition by the precursor alone, or a window's upper end, is therefore no sign that it's stable. In the other limit, if its carbon can also become graphite with no barrier, which may be too easy, the precursor alone still stops up to 650 °C in rev-vdW-DF2. Other residues, or fragments that don't reach bare C, can still shut the face, so that is no sign of stability either.", "rev-vdW-DF2": 0.0, "r²SCAN+rVV10": 0.0, "optB88-vdW": 0.0, "RPBE": 0.0}], "agreement": {"margin": 25.0, "all methods but RPBE": {"on_each_member's_sign": {"agree": 0, "disagree": 0, "too_close_to_tell": 13}, "on_each_pair's_order": {"agree": 0, "disagree": 0, "too_close_to_tell": 78}}, "all methods": {"on_each_member's_sign": {"agree": 0, "disagree": 0, "too_close_to_tell": 13}, "on_each_pair's_order": {"agree": 0, "disagree": 0, "too_close_to_tell": 78}}, "r²SCAN+rVV10 against rev-vdW-DF2": {"on_each_member's_sign": {"agree": 0, "disagree": 0, "too_close_to_tell": 13}, "on_each_pair's_order": {"agree": 0, "disagree": 0, "too_close_to_tell": 78}, "mean_difference": 0.0, "mean_absolute_difference_as_percent_of_the_mean_size": null, "mean_absolute_difference_in_changes_between_members_as_percent_of_their_mean_size": null}, "optB88-vdW against rev-vdW-DF2": {"on_each_member's_sign": {"agree": 0, "disagree": 0, "too_close_to_tell": 13}, "on_each_pair's_order": {"agree": 0, "disagree": 0, "too_close_to_tell": 78}, "mean_difference": 0.0, "mean_absolute_difference_as_percent_of_the_mean_size": null, "mean_absolute_difference_in_changes_between_members_as_percent_of_their_mean_size": null}, "RPBE against rev-vdW-DF2": {"on_each_member's_sign": {"agree": 0, "disagree": 0, "too_close_to_tell": 13}, "on_each_pair's_order": {"agree": 0, "disagree": 0, "too_close_to_tell": 78}, "mean_difference": 0.0, "mean_absolute_difference_as_percent_of_the_mean_size": null, "mean_absolute_difference_in_changes_between_members_as_percent_of_their_mean_size": null}}}]}